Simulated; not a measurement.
{"subject": "Segregation of O to the Σ7 (321)[-111] symmetric tilt boundary of Mo (bcc)", "series": ["Guests at the Σ7 (321)[-111] symmetric tilt boundary of Mo (bcc), in which the guest changes", "O at the grain boundaries of Mo (bcc), in which the boundary changes", "O at the Σ7 (321)[-111] symmetric tilt boundary of bcc metals, in which the host changes"], "method": "Plane-wave PAW r²SCAN, at a cutoff of 540 eV, with no spin–orbit coupling, zero-point energy or entropy. The periodic cell has 150 sites and one guest for every 0.93 nm² of the boundary, 9.3 Å from its images. Its size is fixed, and its second boundary, whose atoms are held, is 12.9 Å away. The learned potential PET-MAD proposed forms at the boundary from 164 starts. r²SCAN relaxed 27 of those forms, mostly the likeliest to be lowest. The perfect crystal, in a cell of 128 sites, was searched likewise. The starts had the guest both on sites and in holes, and an atom that it replaces goes to the perfect crystal. A guest beside a vacancy wasn't tried, and a large one may lie lower there. Relaxations ran to 0.015 eV/Å, looser than the program's default, on 4 k-points with a Gaussian smearing of 0.25 eV. Each energy is a single point on 26 k-points, at a smearing of 0.15 eV, with a search for lower electronic states, extrapolated to no smearing. In those the program solves a few k-points and interpolates to the rest, which isn't its default, and the search's trials take a coarser mesh. The other cells' meshes are about as dense. The other methods are such single points on r²SCAN's lowest structures, scaled to their own volume of Mo: PBEsol (510 eV, lengths × 0.9932) and RPBE (510 eV, lengths × 1.008). Neighbours are an element's atoms up to 1.25 times as far as its nearest. A segregation energy is a form's energy less that of the guest's lowest form in the perfect crystal, so a negative one means that the boundary binds it. Whether the guest would dissolve or precipitate isn't tested.", "known_errors": "In our tests on 14 cases in metals, twice the area moved the lowest segregation energy by 0.04 eV on average (6% of the mean size, and at most 0.20 eV), and the change in the work of separation by 0.05 eV on average (5% of the mean size, and at most 0.39 eV). Harder searches on other potentials found a form over 0.05 eV lower, in the bulk or at the boundary, in none of 40 random cases, and on the faces in 1 of 40.", "lab_check": "This sort missed its lab check, of segregation energies in metals. Differences between guests' enthalpies in one metal were off by 0.43 eV, or 139% of their measured size. The median of three of our higher-energy boundaries stood for a polycrystal. Ours is the lowest site's energy at 0 K, while a measurement is made hot, and averages over many sites.", "clean_boundary": {"method": "r²SCAN", "crystal": "bcc", "sigma": 7, "disorientation_deg": 38.21, "energy_J_m2": 1.988, "excess_volume_A": 0.24, "work_of_separation_J_m2": 4.53, "roomiest_hole_radius_A": 2.08, "roomiest_hole_radius_in_the_bulk_A": 1.76, "repeat_in_coincidence_cells": 1, "found_by": "A search of 2,444 trials on interatomic potentials, ranked by the learned PET-MAD, varied the grains' slide, the boundary's number of atoms and its repeat, at the crystal's composition. r²SCAN relaxed the lowest candidates, and this is the lowest of those that ended soundly, or the simplest that ties with it."}, "in_the_perfect_crystal": [{"form": "interstitial", "r²SCAN": {"nearest_site_of_the_clean_cell_A": 1.74, "guest_to_neighbours_A": {"Mo": [1.95, 1.96, 1.96, 1.96]}, "guest_Voronoi_volume_A3": 10.2, "largest_move_of_the_host_A": 0.21, "guest_Bader_charge_e": -1.24}}, {"form": "in place of Mo", "r²SCAN": {"site_without_the_guest": {"neighbours": "14 Mo at a mean 2.91 Å", "Voronoi_volume_A3": 15.6}, "guest_off_that_site_A": 1.3, "guest_to_neighbours_A": {"Mo": [2.03, 2.18, 2.18, 2.19, 2.19]}, "guest_Voronoi_volume_A3": 13.4, "largest_move_of_the_host_A": 0.18, "guest_Bader_charge_e": -1.2, "above_the_lowest_eV": 0.33}}], "at_the_boundary": [{"form": "interstitial, 0.4 Å from the plane", "such_places_per_nm2": 5.38, "r²SCAN": {"nearest_site_of_the_clean_cell_A": 1.9, "guest_to_neighbours_A": {"Mo": [2.05, 2.07, 2.08, 2.1]}, "guest_Voronoi_volume_A3": 12.1, "largest_move_of_the_host_A": 0.18, "guest_Bader_charge_e": -1.23, "segregation_energy_eV": -2.42}}, {"form": "interstitial, 0.5 Å from the plane", "such_places_per_nm2": 5.38, "r²SCAN": {"nearest_site_of_the_clean_cell_A": 1.73, "guest_to_neighbours_A": {"Mo": [2.02, 2.03, 2.07, 2.24, 2.42]}, "guest_Voronoi_volume_A3": 12.4, "largest_move_of_the_host_A": 0.32, "guest_Bader_charge_e": -1.23, "segregation_energy_eV": -2.33}}, {"form": "interstitial, 0.4 Å from the plane", "such_places_per_nm2": 5.38, "r²SCAN": {"nearest_site_of_the_clean_cell_A": 2.02, "guest_to_neighbours_A": {"Mo": [2.1, 2.13, 2.16, 2.18, 2.28]}, "guest_Voronoi_volume_A3": 11.9, "largest_move_of_the_host_A": 0.11, "guest_Bader_charge_e": -1.23, "segregation_energy_eV": -2.33}}, {"form": "interstitial, 0.8 Å from the plane", "such_places_per_nm2": 5.38, "r²SCAN": {"nearest_site_of_the_clean_cell_A": 1.97, "guest_to_neighbours_A": {"Mo": [2.07, 2.08, 2.09, 2.12, 2.2]}, "guest_Voronoi_volume_A3": 11.8, "largest_move_of_the_host_A": 0.14, "guest_Bader_charge_e": -1.24, "segregation_energy_eV": -2.3}}, {"form": "interstitial, 1.0 Å from the plane", "such_places_per_nm2": 5.38, "r²SCAN": {"nearest_site_of_the_clean_cell_A": 1.84, "guest_to_neighbours_A": {"Mo": [2.06, 2.07, 2.1, 2.16, 2.34]}, "guest_Voronoi_volume_A3": 11.8, "largest_move_of_the_host_A": 0.23, "guest_Bader_charge_e": -1.24, "segregation_energy_eV": -2.24}}, {"form": "interstitial, 1.7 Å from the plane", "such_places_per_nm2": 5.38, "r²SCAN": {"nearest_site_of_the_clean_cell_A": 1.48, "guest_to_neighbours_A": {"Mo": [2.05, 2.07, 2.12, 2.12, 2.45]}, "guest_Voronoi_volume_A3": 11.6, "largest_move_of_the_host_A": 0.72, "guest_Bader_charge_e": -1.24, "segregation_energy_eV": -2.04}}, {"form": "interstitial, 1.7 Å from the plane", "such_places_per_nm2": 5.38, "r²SCAN": {"nearest_site_of_the_clean_cell_A": 1.33, "guest_to_neighbours_A": {"Mo": [2.03, 2.04, 2.07, 2.2, 2.38]}, "guest_Voronoi_volume_A3": 11.9, "largest_move_of_the_host_A": 0.88, "guest_Bader_charge_e": -1.23, "segregation_energy_eV": -2.01}}, {"form": "interstitial, 2.2 Å from the plane", "such_places_per_nm2": 5.38, "r²SCAN": {"nearest_site_of_the_clean_cell_A": 1.42, "guest_to_neighbours_A": {"Mo": [2.07, 2.08, 2.1, 2.15, 2.21]}, "guest_Voronoi_volume_A3": 11.5, "largest_move_of_the_host_A": 0.74, "guest_Bader_charge_e": -1.25, "segregation_energy_eV": -1.87}}, {"form": "interstitial, 0.6 Å from the plane", "such_places_per_nm2": 5.38, "r²SCAN": {"nearest_site_of_the_clean_cell_A": 1.89, "guest_to_neighbours_A": {"Mo": [2.03, 2.06, 2.07, 2.12, 2.14, 2.52]}, "guest_Voronoi_volume_A3": 10.0, "largest_move_of_the_host_A": 0.15, "guest_Bader_charge_e": -1.28, "segregation_energy_eV": -1.86}}, {"form": "interstitial, 1.6 Å from the plane", "such_places_per_nm2": 5.38, "r²SCAN": {"nearest_site_of_the_clean_cell_A": 1.6, "guest_to_neighbours_A": {"Mo": [2.07, 2.09, 2.14, 2.2, 2.24]}, "guest_Voronoi_volume_A3": 11.7, "largest_move_of_the_host_A": 0.74, "guest_Bader_charge_e": -1.24, "segregation_energy_eV": -1.86}}, {"form": "interstitial, 2.0 Å from the plane", "such_places_per_nm2": 5.38, "r²SCAN": {"nearest_site_of_the_clean_cell_A": 1.59, "guest_to_neighbours_A": {"Mo": [2.07, 2.07, 2.12, 2.12, 2.16]}, "guest_Voronoi_volume_A3": 11.5, "largest_move_of_the_host_A": 0.77, "guest_Bader_charge_e": -1.24, "segregation_energy_eV": -1.84}}, {"form": "interstitial, 0.3 Å from the plane", "such_places_per_nm2": 5.38, "r²SCAN": {"nearest_site_of_the_clean_cell_A": 1.82, "guest_to_neighbours_A": {"Mo": [2.02, 2.02, 2.06, 2.08]}, "guest_Voronoi_volume_A3": 11.9, "largest_move_of_the_host_A": 0.21, "guest_Bader_charge_e": -1.22, "segregation_energy_eV": -1.82}}, {"form": "interstitial, 0.4 Å from the plane", "such_places_per_nm2": 5.38, "r²SCAN": {"nearest_site_of_the_clean_cell_A": 1.68, "guest_to_neighbours_A": {"Mo": [1.96, 1.98, 2.0, 2.12]}, "guest_Voronoi_volume_A3": 12.1, "largest_move_of_the_host_A": 0.32, "guest_Bader_charge_e": -1.23, "segregation_energy_eV": -1.7}}, {"form": "interstitial, 1.0 Å from the plane", "such_places_per_nm2": 5.38, "r²SCAN": {"nearest_site_of_the_clean_cell_A": 1.47, "guest_to_neighbours_A": {"Mo": [1.96, 1.99, 2.08, 2.15, 2.39]}, "guest_Voronoi_volume_A3": 11.5, "largest_move_of_the_host_A": 0.52, "guest_Bader_charge_e": -1.25, "segregation_energy_eV": -1.61}}, {"form": "interstitial, 1.5 Å from the plane", "such_places_per_nm2": 5.38, "r²SCAN": {"nearest_site_of_the_clean_cell_A": 1.43, "guest_to_neighbours_A": {"Mo": [1.98, 2.0, 2.15, 2.16, 2.31]}, "guest_Voronoi_volume_A3": 11.5, "largest_move_of_the_host_A": 0.64, "guest_Bader_charge_e": -1.26, "segregation_energy_eV": -1.47}}, {"form": "interstitial, 3.6 Å from the plane", "such_places_per_nm2": 5.38, "r²SCAN": {"nearest_site_of_the_clean_cell_A": 1.36, "guest_to_neighbours_A": {"Mo": [2.04, 2.05, 2.11, 2.19, 2.23, 2.53]}, "guest_Voronoi_volume_A3": 10.6, "largest_move_of_the_host_A": 0.72, "guest_Bader_charge_e": -1.26, "segregation_energy_eV": -1.28}}, {"form": "in place of Mo, 0.3 Å from the plane (the tightest site)", "such_places_per_nm2": 5.38, "r²SCAN": {"site_without_the_guest": {"neighbours": "11 Mo at a mean 2.80 Å", "Voronoi_volume_A3": 15.5}, "guest_off_that_site_A": 1.33, "guest_to_neighbours_A": {"Mo": [2.05, 2.18, 2.21, 2.24, 2.25, 2.55]}, "guest_Voronoi_volume_A3": 12.4, "largest_move_of_the_host_A": 0.33, "guest_Bader_charge_e": -1.21, "segregation_energy_eV": -1.06}}], "lowest_form": {"segregation_energy_eV": {"r²SCAN": -2.42, "PBEsol": -2.36, "RPBE": -2.23}, "agreement": "The methods agree on the sign. In r²SCAN, PBEsol and RPBE the boundary binds the guest. They span 0.19 eV, or 8% of the largest."}, "cohesion": {"method": "The cell is parted at the weakest cut that was found for the clean boundary (others may be as weak) by 13 Å of vacuum, with a dipole correction, and relaxed. The change in the work of separation is the guest's energy on the faces less that in its lowest form at the boundary (Rice and Wang's measure), so a positive one strengthens it and a negative one embrittles it. This is ideal brittle parting, with no plasticity, and it matters only as far as the guest gathers there. r²SCAN relaxed 10 of the potential's forms on the faces.", "lab_check": "This sort passed its lab check, of the sign of a guest's effect on cohesion in metals. Most of those measurements are loose, and the size of the change is unchecked.", "with_the_guest_in_its_lowest_form_on_or_just_under_either_face": {"form": "added, 1.4 Å beyond the outermost plane of a face", "r²SCAN": {"guest_to_neighbours_A": {"Mo": [1.91, 1.93]}, "largest_move_of_the_host_A": 0.12, "guest_Bader_charge_e": -1.06, "change_in_work_function_eV": 0.31, "segregation_energy_eV": -4.17}, "change_in_work_of_separation_eV_per_guest": {"r²SCAN": -1.76, "PBEsol": -1.69, "RPBE": -1.98}, "at_this_coverage": {"r²SCAN": {"J_m2": -0.3, "percent_of_the_clean_work": -6.7}}, "agreement": "The methods agree on the sign. In r²SCAN, PBEsol and RPBE it lowers the work of separation of the boundary. They span 0.29 eV, or 15% of the largest."}, "with_the_guest_left_where_that_cut_finds_it": {"form": "added, 0.7 Å beyond the outermost plane of a face", "r²SCAN": {"guest_to_neighbours_A": {"Mo": [1.98, 1.99, 2.19]}, "largest_move_of_the_host_A": 0.18, "guest_Bader_charge_e": -1.13, "change_in_work_function_eV": 0.09, "segregation_energy_eV": -3.87}, "change_in_work_of_separation_eV_per_guest": {"r²SCAN": -1.45, "PBEsol": -1.42, "RPBE": -1.59}, "at_this_coverage": {"r²SCAN": {"J_m2": -0.25, "percent_of_the_clean_work": -5.5}}, "agreement": "The methods agree on the sign. In r²SCAN, PBEsol and RPBE it lowers the work of this parting, which isn't the easiest. They span 0.17 eV, or 11% of the largest."}}, "structure": {"about": "The lowest form at the boundary, relaxed in r²SCAN, in Å, from the guest outwards. The boundary is normal to z.", "cell": [[7.276, 6.806, 0.0], [-6.367, 6.806, 0.0], [0.0, 0.0, 25.746]], "atoms": "O 0.00 0.00 0.00; Mo 1.43 -0.01 1.47; Mo -1.44 0.06 1.49; Mo -0.40 -2.02 -0.31; Mo 0.53 -0.05 -2.03; Mo -0.46 2.39 -1.36; Mo 0.45 2.60 0.99; Mo -2.28 -0.06 -2.00; Mo 2.39 -2.05 -0.35; Mo -0.49 -2.32 2.51; Mo 2.26 2.37 -1.36; Mo -2.31 2.56 0.99; Mo -3.11 -2.00 -0.31; Mo 3.22 -0.05 -1.94; Mo -0.46 1.99 3.35; Mo -1.33 -2.44 -2.88; Mo 1.39 -2.45 -2.87; Mo 2.26 -2.31 2.49; Mo 0.44 -0.40 4.10; Mo 3.16 2.54 0.98; Mo -3.19 2.34 -1.34; Mo -4.09 0.03 1.40; Mo 4.12 0.01 1.39; Mo -1.35 1.90 -3.76; Mo 1.39 1.91 -3.76; Mo 2.28 1.98 3.34; Mo 1.32 -4.25 0.99; Mo -0.44 -0.51 -4.55; Mo -1.40 -4.27 0.99; Mo -3.21 -2.32 2.50; Mo 0.44 -4.48 -1.34; Mo -2.31 -0.39 4.10; Mo -1.31 4.80 -0.31; Mo 1.43 4.79 -0.32; Mo -3.20 2.00 3.36; Mo 2.29 -0.51 -4.55; Mo -2.28 -4.45 -1.34; Mo 3.18 -0.40 4.11; Mo 0.47 4.36 -2.88; Mo 1.35 4.49 2.48; Mo -1.38 4.50 2.50; Mo -4.97 -0.07 -1.93; Mo -3.18 -0.51 -4.53; Mo -4.08 -2.45 -2.88; Mo 4.12 -2.44 -2.89; Mo -4.08 1.90 -3.75; Mo 0.45 -4.81 3.34; Mo 4.11 1.90 -3.74; Mo 1.37 -2.83 4.99; Mo -1.36 -2.84 4.99; Mo 0.46 -2.94 -5.40; Mo 1.37 1.53 5.82; Mo -1.36 1.53 5.83; Mo -0.44 -4.90 -3.74; Mo 5.94 -0.06 -1.92; Mo -2.28 -4.82 3.35; Mo 0.46 3.97 4.99; Mo 0.47 1.43 -6.26; Mo -5.02 -0.39 4.09; Mo -2.27 -2.94 -5.40; Mo -0.44 3.87 -5.40; Mo -0.46 -0.89 6.64; Mo -2.27 3.97 4.99; Mo 5.01 -0.51 -4.53; Mo -2.26 1.43 -6.26; Mo 3.19 -2.94 -5.40; Mo -0.44 -6.79 1.39; Mo 2.28 3.87 -5.40; Mo -4.09 -2.83 4.99; Mo 2.28 -0.89 6.65; Mo 3.19 1.43 -6.26; Mo 5.90 -0.39 4.08; Mo -1.37 -0.99 -7.07; Mo 1.36 -0.99 -7.08; Mo -4.09 1.53 5.83; Mo 4.10 1.53 5.83; Mo -3.18 -0.89 6.64; Mo -5.90 -0.51 -4.53; Mo -0.45 -5.28 5.82; Mo -4.99 1.42 -6.25; Mo 0.46 -3.33 7.50; Mo -4.10 -0.99 -7.07; Mo 4.09 -0.99 -7.08; Mo -0.45 3.47 7.50; Mo -1.36 -5.38 -6.25; Mo 5.01 -0.89 6.64; Mo 0.46 1.04 8.37; Mo -2.27 -3.34 7.50; Mo 2.28 3.47 7.50; Mo -0.46 -3.44 -7.90; Mo 1.36 3.37 -7.91; Mo -1.37 3.37 -7.91; Mo -2.26 1.04 8.37; Mo 3.19 -3.33 7.50; Mo -0.45 0.94 -8.81; Mo 2.27 -3.43 -7.91; Mo -5.91 -0.89 6.64; Mo 3.19 1.04 8.37; Mo 2.28 0.94 -8.81; Mo 0.45 5.81 -7.07; Mo -3.19 -3.44 -7.91; Mo -1.36 -1.37 9.14; Mo 1.37 -1.37 9.15; Mo -3.18 0.94 -8.81; Mo 0.45 -1.45 -9.54; Mo -4.99 1.04 8.37; Mo -2.28 -1.45 -9.54; Mo -4.09 -1.37 9.14; Mo 4.10 -1.37 9.14; Mo 3.18 -1.45 -9.54; Mo 5.01 0.94 -8.81; Mo -1.35 -5.77 8.37; Mo 1.37 2.97 10.01; Mo -1.36 2.97 10.01; Mo 0.46 -5.87 -8.81; Mo 0.46 5.44 9.15; Mo -0.45 -3.84 10.01; Mo 0.46 2.86 -10.40; Mo -5.01 -1.45 -9.54; Mo -0.46 5.36 -9.54; Mo 2.27 -3.84 10.01; Mo -0.46 0.59 10.98; Mo -2.27 2.86 -10.40; Mo -3.18 -3.84 10.01; Mo 1.36 -3.94 -10.40; Mo -1.36 -3.95 -10.40; Mo 2.27 0.59 10.98; Mo 3.18 2.86 -10.40; Mo -3.19 0.59 10.98; Mo 1.32 0.54 -11.49; Mo -1.41 0.54 -11.49; Mo 0.50 -1.82 11.53; Mo -2.23 -1.82 11.53; Mo -0.43 -1.98 -11.90; Mo 5.00 0.59 10.98; Mo 3.23 -1.82 11.53; Mo 4.05 0.54 -11.49; Mo -4.14 0.53 -11.49; Mo 2.30 -1.98 -11.90; Mo -3.16 -1.98 -11.90; Mo -5.92 0.59 10.98; Mo -0.41 4.98 11.53; Mo -4.96 -1.83 11.53; Mo 0.42 2.56 12.56; Mo -1.34 4.82 -11.90; Mo 1.39 4.82 -11.90; Mo -2.31 2.56 12.56; Mo -0.50 -6.27 -11.49; Mo 3.15 2.56 12.56; Mo 1.33 -4.25 12.56; Mo -1.40 -4.25 12.56"}, "run_times": ["relaxations with the learned potential PET-MAD, which propose the guest's sites, 3 runs (128 to 150 atoms): 91 to 728 s each on 16 vCPUs (AMD EPYC, Intel Xeon).", "r²SCAN relaxation, 5 runs (128 to 129 atoms): 162 to 527 s each on 8 vCPUs (AMD EPYC).", "r²SCAN single point, with a search for lower electronic states, in the DFT code, 22 runs (128 to 151 atoms): 36 to 83 s each on one H200.", "PBEsol stresses of the perfect crystal, for its lattice, in the DFT code (1 atoms): 5 s on 16 vCPUs (AMD EPYC).", "PBEsol single point, with a search for lower electronic states, in the DFT code (129 atoms): 242 s on 16 vCPUs (AMD EPYC).", "PBEsol single point, with a search for lower electronic states, in the DFT code, 6 runs (128 to 151 atoms): 33 to 39 s each on one H200.", "RPBE stresses of the perfect crystal, for its lattice, in the DFT code (1 atoms): 4 s on 16 vCPUs (AMD EPYC).", "RPBE single point, with a search for lower electronic states, in the DFT code (129 atoms): 234 s on 16 vCPUs (AMD EPYC).", "RPBE single point, with a search for lower electronic states, in the DFT code, 6 runs (128 to 151 atoms): 26 to 49 s each on one H200.", "r²SCAN relaxation, 37 runs (150 to 151 atoms): 317 to 1,051 s each on 16 vCPUs (AMD EPYC, Intel Xeon).", "r²SCAN single point, with a search for lower electronic states, in the DFT code, 3 runs (150 to 151 atoms): 1,352 to 1,823 s each on 16 vCPUs (AMD EPYC).", "r²SCAN relaxation, 12 runs (150 to 151 atoms): 18 to 36 s each on one H200."]}